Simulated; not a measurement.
{"material": "F-43m AlP(100) on P4/nmm WO₃(001)", "family": "junctions of semiconductors and insulators", "design": {"substrate": "WO3", "film": "AlP", "fit": 1}, "method": "One abrupt interface between two stoichiometric slabs in vacuum, at 0 K, with the film strained to the substrate. Indices are on the axes of each space group's standard setting. Each crystal was relaxed beforehand in r²SCAN+rVV10 in VASP. The learned potential PET-MAD ranked its faces and endings, and with D3 chose the arrangement, and but for magnetic metals and some other magnets set the film's thinning and inner displacements and each slab's far face, which DFT holds as they are. r²SCAN+rVV10 in our DFT code (PAW, 480 eV, dipole correction) relaxed up to 6 Å on each side of the interface, and the same atoms of each slab alone, for up to three pairs of endings. The values are those of the pair with the highest work of separation less the cost of its two cuts, which is the potential's less what the bare slabs gain in DFT. Band edges are those of the unstrained bulk crystals in HSE06, plus any spin–orbit shift from r²SCAN in VASP, lined up by the atoms' potentials in each slab's middle, and followed to the interface along any field there.", "check_against_measurements": {"summary": "The valence offsets were compared with published measurements on 103 pairs, whatever face was measured, and the conduction offsets on 40, many of them derived from measured gaps. They were 0.91 and 0.93 eV off (root mean square). Half of the valence offsets were within 0.38 eV, but 19 missed by over 1 eV, and the worst by 3.9 eV. Sorted afterwards, those with a face that is said to be made neutral by a partly filled plane, or with a warning of a field, did no better than predicting no change, and those with a gap of over 6 eV were about 1.2 eV off. The work and the dipole are unchecked. About a fifth of the library was added after this comparison: most of its magnets, ordered alloys and semimetals, every crystal of over 24 atoms, and those with Pr, Nd or a noble gas.", "properties": {"valence offset": {"bar": "missed, with a mean error in a change of 0.92 eV, against a bar of 0.35 and 1.76 for predicting no change", "least_change_taken_as_resolved": "0.95 eV"}, "conduction offset": {"bar": "missed, with a mean error in a change of 0.70 eV, against a bar of 0.35 and 1.42 for predicting no change", "least_change_taken_as_resolved": "0.95 eV"}}}, "known_limit": "Our DFT code often warns that a k-mesh, which is shifted off Γ, lacks the crystal's symmetry. For 107 bulk crystals with that warning, the HSE06 gaps were within 0.1 eV of VASP's. Its effect on the slabs is untested.", "warnings": ["Nothing tests how far the two crystals would react in time, or whether this interface could be grown. Other faces, endings or oxygen contents can give very different values."], "caution": "Some of these results are doubtful; see the notes after them.", "substrate": {"formula": "WO3", "space_group": "P4/nmm", "lattice_lengths_A": [5.302, 5.302, 3.92], "face": "(001)", "cells_in_the_ending": 1, "outer_planes_before_relaxing": "O, WO₄ at 2.0 Å, W at 2.3 Å (the cut goes through a plane of O₂, and leaves it partly filled, with O)", "on_the_relaxed_bare_face": "each element's outermost atom lies at a depth of 0.0 Å for O and 1.7 Å for W", "hse06_gap_eV": 1.66, "r2scan_rvv10_gap_without_spin_orbit_coupling_eV": 0.94, "spin_orbit_coupling_included": true, "bare_ionisation_energy_eV": 8.55, "bare_electron_affinity_eV": 6.88}, "film": {"formula": "AlP", "space_group": "F-43m", "lattice_lengths_A": [5.464, 5.464, 5.464], "face": "(100)", "cells_in_the_ending": 2, "outer_planes_before_relaxing": "P, Al₂ at 1.4 Å, P₂ at 2.7 Å", "on_the_relaxed_bare_face": "each element's outermost atom lies at a depth of 0.0 Å for P and 1.7 Å for Al", "note": "The lattice lengths are the unstrained crystal's, and the bare levels the strained film's.", "hse06_gap_eV": 2.27, "r2scan_rvv10_gap_without_spin_orbit_coupling_eV": 1.86, "spin_orbit_coupling_included": false, "bare_ionisation_energy_eV": 7.32, "bare_electron_affinity_eV": 5.05}, "fit": "2 cells of AlP(100) on 1 of WO₃(001), with [001] along [100], in 28.1 Å² and 76 atoms; the film is strained by −2.9% and −2.9% in the plane and +2.8% along its normal", "values": {"valence_offset_eV": 1.68, "conduction_offset_eV": 2.28, "work_of_separation_J_per_m2": 1.9, "shortest_distance_across_A": 1.87, "interface_dipole_eV": 0.45, "alignment": "a broken gap (type III), with the lower conduction edge in WO₃ and the higher valence edge in AlP"}, "standard_errors": {"valence_offset_eV": 0.2, "conduction_offset_eV": 0.2, "interface_dipole_eV": 0.2}, "definitions": {"valence_offset_eV": "The film's valence edge less the substrate's.", "conduction_offset_eV": "The film's conduction edge less the substrate's.", "work_of_separation_J_per_m2": "The energy to part the interface into two relaxed slabs, with the film still strained.", "shortest_distance_across_A": "The shortest distance between an atom of the substrate and one of the film.", "interface_dipole_eV": "How far joining raises the film's levels against the substrate's, from where a common vacuum level puts them.", "standard_errors": "Rough allowances for tied endings, a field in a slab, charge in r²SCAN's bands or a semimetal's gap on the k-mesh. They aren't statistical, and leave out the method's own error."}, "search": ["the learned potential PET-MAD, with D3's dispersion, relaxed 32 placings of 2 pairs of endings, and has a work of separation of 1.73 J/m² for this one", "WO₃ ends, before relaxing and in one cell of its face, in O, WO₄ at 2.0 Å, W at 2.3 Å (the cut goes through a plane of O₂, and leaves it partly filled, with O)", "AlP(100) is made neutral by a partly filled outer plane, and ends, before relaxing and in 2 cells of its face, in P, Al₂ at 1.4 Å, P₂ at 2.7 Å"], "other_endings": ["in the same DFT with AlP ending in Al, P₂ at 1.4 Å, Al₂ at 2.7 Å, which ranks 0.28 J/m² behind: valence offset +0.80 eV, conduction offset +1.40 eV, dipole −1.97 eV and work of separation 1.33 J/m², with a bare ionisation energy of 5.77 eV for AlP and Al–O nearest across (its joined cell's furthest atom, of O, moved 0.86 Å; less sure, for a field in a slab, next to no gap in the joined cell and a rearranged bare slab)"], "bonding": "shortest distance across 1.87 Å (Al–O, the film's atom first); contacts within 1.17 times their covalent radii and 0.7 Å of both atoms' shortest: Al–O 7.1 per nm² at 1.87 Å, P–W 3.6 per nm² at 2.43 Å", "structure": {"cell_A": [[5.302, 0.0, 0.0], [0.0, 5.302, 0.0], [0.0, 0.0, 57.6]], "symbols": "O W O O O O W O O W O O O O W O O W O O O O W O O W O O O O W O O W O O O O W O O W O O O O W O P Al Al P P Al Al P P Al Al P P Al Al P P Al Al P P Al Al P P Al Al P", "substrate_atoms": 48, "positions_from_the_learned_potential_A": [[5.3, 2.65, 7.18], [0.01, 2.65, 8.86], [3.95, 1.3, 9.14], [1.35, 1.3, 9.14], [1.35, 4.01, 9.13], [3.94, 4.0, 9.13], [2.66, 0.0, 9.55], [5.3, 2.66, 11.18], [2.65, 5.3, 11.27], [0.0, 2.65, 12.94], [3.98, 1.33, 13.2], [1.33, 1.33, 13.2], [1.33, 3.98, 13.2], [3.98, 3.98, 13.2], [2.65, 0.0, 13.45], [0.0, 2.65, 15.11], [2.65, 0.0, 15.21], [0.0, 2.65, 16.86], [3.98, 1.33, 17.12], [1.33, 1.33, 17.12], [1.33, 3.98, 17.12], [3.98, 3.98, 17.12], [2.65, 0.0, 17.37], [0.0, 2.65, 19.03], [2.65, 0.0, 19.13], [0.0, 2.65, 20.78], [3.98, 1.33, 21.04], [1.33, 1.33, 21.04], [1.33, 3.98, 21.04], [3.98, 3.98, 21.04], [2.65, 0.0, 21.29], [0.0, 2.65, 22.95], [2.65, 0.0, 23.05], [0.0, 2.65, 24.7], [3.98, 1.33, 24.96], [1.33, 1.33, 24.96], [1.33, 3.98, 24.96], [3.98, 3.98, 24.96], [2.65, 5.3, 25.07], [0.03, 2.67, 26.86], [2.59, 5.29, 26.93], [4.98, 2.59, 28.61], [4.11, 1.0, 28.78], [1.48, 1.55, 28.85], [0.98, 4.24, 28.78], [3.58, 3.7, 28.85], [2.39, 0.01, 28.78], [2.61, 0.03, 30.99], [2.66, 2.76, 50.42], [3.69, 3.73, 48.71], [1.68, 1.72, 48.72], [2.68, 0.08, 47.38], [0.03, 2.72, 47.38], [4.02, 1.38, 45.96], [1.34, 4.07, 45.97], [2.68, 2.72, 44.58], [0.03, 0.07, 44.55], [4.01, 4.05, 43.17], [1.36, 1.4, 43.17], [2.68, 0.07, 41.76], [0.03, 2.72, 41.76], [4.01, 1.4, 40.36], [1.36, 4.05, 40.36], [2.68, 2.72, 38.96], [0.03, 0.07, 38.96], [4.01, 4.05, 37.55], [1.36, 1.4, 37.55], [2.68, 0.07, 36.12], [0.04, 2.73, 36.19], [4.05, 1.43, 34.76], [1.32, 4.02, 34.73], [2.7, 2.71, 33.36], [0.0, 0.08, 33.35], [3.8, 4.22, 31.91], [1.54, 1.21, 31.95], [0.09, 2.76, 31.0]], "relaxed_positions_A": [[5.3, 2.65, 7.18], [0.01, 2.65, 8.86], [3.95, 1.3, 9.14], [1.35, 1.3, 9.14], [1.35, 4.01, 9.13], [3.94, 4.0, 9.13], [2.66, 0.0, 9.55], [5.3, 2.66, 11.18], [2.65, 5.3, 11.27], [0.0, 2.65, 12.94], [3.98, 1.33, 13.2], [1.33, 1.33, 13.2], [1.33, 3.98, 13.2], [3.98, 3.98, 13.2], [2.65, 0.0, 13.45], [0.0, 2.65, 15.11], [2.65, 0.0, 15.21], [0.0, 2.65, 16.86], [3.98, 1.33, 17.12], [1.33, 1.33, 17.12], [1.33, 3.98, 17.12], [3.98, 3.98, 17.12], [2.65, 0.0, 17.37], [0.0, 2.65, 19.03], [2.65, 0.0, 19.13], [0.0, 2.65, 20.78], [3.98, 1.33, 21.04], [1.33, 1.33, 21.04], [1.33, 3.98, 21.04], [3.98, 3.98, 21.04], [2.65, 0.0, 21.29], [0.0, 2.65, 22.95], [2.65, 0.0, 23.05], [0.0, 2.65, 24.7], [3.98, 1.33, 24.96], [1.33, 1.33, 24.96], [1.33, 3.98, 24.96], [3.98, 3.98, 24.96], [2.64, 5.3, 25.12], [0.03, 2.65, 26.85], [2.59, 5.3, 26.94], [5.04, 2.67, 28.62], [4.1, 1.08, 28.75], [1.49, 1.59, 28.88], [1.02, 4.26, 28.8], [3.63, 3.77, 28.87], [2.43, 0.08, 28.85], [2.63, 0.04, 30.99], [2.66, 2.76, 50.45], [3.69, 3.73, 48.74], [1.68, 1.72, 48.74], [2.69, 0.08, 47.41], [0.03, 2.72, 47.41], [4.03, 1.38, 45.99], [1.34, 4.07, 46.0], [2.68, 2.72, 44.61], [0.03, 0.07, 44.58], [4.01, 4.05, 43.2], [1.36, 1.39, 43.2], [2.69, 0.07, 41.79], [0.04, 2.72, 41.79], [4.01, 1.39, 40.39], [1.36, 4.05, 40.39], [2.69, 2.72, 38.99], [0.04, 0.07, 38.99], [4.01, 4.05, 37.58], [1.36, 1.39, 37.58], [2.68, 0.07, 36.14], [0.04, 2.73, 36.22], [4.06, 1.43, 34.78], [1.32, 4.01, 34.75], [2.71, 2.72, 33.37], [0.02, 0.07, 33.35], [3.81, 4.23, 31.92], [1.56, 1.21, 31.98], [0.05, 2.7, 31.03]], "largest_force_eV_per_A": 0.015}, "notes_on_the_results": {"warnings": ["The slab of WO₃ carries a field, by which its levels are put 0.23 eV lower at the interface than in its middle. The values are less sure for that.", "WO₃'s bare levels, and so the dipole, are those of its partly filled plane, and may be far from a real surface's. So may the line-up, where the crystals hardly bond.", "The slab of AlP carries a field, by which its levels are put 0.32 eV higher at the interface than in its middle. The values are less sure for that.", "Alone, the slab of AlP has states deep in its gap, as a face that isn't fully reconstructed does. Its bare levels, the dipole and the work may therefore be far from a real surface's, and so may the line-up where the crystals hardly bond.", "In r²SCAN's narrower gaps the two crystals' bands overlap, so charge that passes between them may make the offsets too small."]}, "run_times": ["structure search with the learned potential PET-MAD and D3 (76 atoms): 227 s on 16 vCPUs (AMD EPYC).", "r²SCAN+rVV10 potentials and edges of a bulk crystal in our DFT code, 2 runs (2 to 8 atoms): 8 to 12 s each on 16 vCPUs (AMD EPYC, Intel Xeon).", "HSE06 band edges of a bulk crystal in our DFT code, 2 runs (2 to 8 atoms): 4 to 5 s each on 16 vCPUs (AMD EPYC).", "r²SCAN+rVV10 relaxation of a slab in our DFT code, 5 runs (28 to 76 atoms): 21 to 366 s each on 16 vCPUs (AMD EPYC, Intel Xeon).", "r²SCAN+rVV10 single point of a slab in our DFT code, 5 runs (28 to 76 atoms): 16 to 81 s each on 16 vCPUs (AMD EPYC, Intel Xeon)."]}